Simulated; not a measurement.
{"property": "how strain changes a point defect's energies", "host": "rhombohedral LaAlO3", "formula": "LaAlO3", "defect": "a vacancy of O paired with a vacancy of O", "symbol": "v_O–v_O", "method": "Plane-wave PAW DFT, in a supercell of 160 sites with one k-point away from Γ, Gaussian smearing of 0.01 eV and no symmetry, at 0 K and without vibrations, dispersion or spin–orbit coupling. Each charge starts from its own lowest site, structure and spin, which a search of many sites, rebonded shapes and random moves had found in r²SCAN and HSE06, without strain and with an older build. HSE06 relaxed the atoms to 0.005 eV/Å without strain, and to 0.01 at each strain of the series. DD-r²SCAN and r²SCAN each moved the atoms again, without strain. Each method has its own lattice and elastic constants, and its cutoff's middle is 510 eV in HSE06, 570 eV in DD-r²SCAN and 570 eV in r²SCAN. DD-r²SCAN is a dielectric-dependent global hybrid on r²SCAN, whose 22.6% of exact exchange is the inverse of r²SCAN's optical permittivity. Each relaxed cell was searched for lower electronic states, with an open shell's net spin held. A strained one starts from the unstrained structure and magnetic order, so another form may come lower under strain. Dipoles come from the stress less the perfect supercell's, averaged over the defect's own symmetry. Charged formation energies have Kumagai and Oba's correction, with r²SCAN's static permittivity and its slope in the strain. Their dipoles take the band edge's own slope, in place of the program's estimated offset.", "known_error": "Against measurements, and as a share of their mean size, HSE06 missed the volumes of 12 dopants in Si, Ge, GaAs and diamond by 20% on average, the pressure shifts of 16 levels in Si, Ge, GaAs and InP by 19%, and the traceless dipoles of 6 defects in Si and diamond by 26%, with every clear sign right. Most of those levels' shifts are largely the band's own. No other host was checked, and so no oxide or nitride.", "definitions": "Strain and stress are positive in tension. The conventional cell's a lies along x and its b in the plane of x and y, and tensors are listed as xx, yy, zz, yz, xz and xy. The elastic dipole is minus the formation energy's slope in the strain, with the atoms' chemical potentials fixed. The relaxation volume is that energy's slope in the pressure, where 1 Å³ is 6.24 meV/GPa. It's the crystal's change of volume at a fixed number of sites. An atom's listed neighbours are only its nearest, and may leave out bonds that are over about a tenth longer. So these volumes and the series leave out the new site that a vacancy's atom may take elsewhere, which its formation volume and enthalpy would include. A charged defect's values depend on where its electrons go, and have the Fermi level tied to the valence band's top unless they name the conduction band. Where a strain splits either edge, dipoles and slopes take its mean, while the series takes the highest valence state and the lowest conduction one. Under biaxial strain the crystal is a film on the named plane with a free face, and under uniaxial stress a bar along the named direction with free sides, both by linear elasticity. Slopes are for the printed orientation under each equivalent plane or direction. The series takes at each sign the one that lowers the energy most, as if the defect could turn. Each charge is oriented and turned by itself, so the difference of two charges' printed slopes needn't be a level's. The values hold only for the printed form and its copies under the host's symmetry. Any form on an unlike site or along an unlike bond wasn't strained, though it can lie close in energy and have slopes of the other sign.", "notes": ["This host's stress is far from linear in a strain of 1%, so its elastic constants, and the volumes and slopes that rest on them, are rough.", "By the search it can also take the charge +4, at which it wasn't strained.", "All the methods share a supercell and k-point that needn't have the host's symmetry. Where an unpaired electron has nearly equal orbitals to choose from, that can pick one or turn the dipole.", "In HSE06 the program doubted the state or energy of the charge +2 (replaced_spins).", "In DD-r²SCAN the program doubted the state or energy of the charge +2 (replaced_spins).", "In r²SCAN the program doubted the state or energy of the charge +2 (replaced_spins).", "In HSE06 the search for lower electronic states lowered the charge +2 by 0.03 eV, and the values are for that lower state.", "The series has no value for the charge +2 at any strain, since its run didn't start in the same electronic state.", "The series has no value for the charge +1 at a biaxial strain of -2% and a biaxial strain of -1%, since the whole supercell distorted, so the strained host may not be stable around it.", "At a biaxial strain of -2% in HSE06, the charge 0 may have changed its form, as its energy is 237 meV higher than the stresses account for.", "The series has no value for the charge 0 at a biaxial strain of -1%, since the whole supercell distorted, so the strained host may not be stable around it."], "host_crystal": {"space_group": "R-3c", "a_b_c_Å": {"HSE06": [5.359, 5.359, 13.07], "DD-r²SCAN": [5.341, 5.341, 13.046], "r²SCAN": [5.369, 5.369, 13.111]}, "volume_per_atom_Å3": {"HSE06": 10.83, "DD-r²SCAN": 10.74, "r²SCAN": 10.91}, "bulk_modulus_GPa": {"HSE06": 200, "DD-r²SCAN": 211, "r²SCAN": 200}, "elastic_constants_in_HSE06_GPa": {"C11": 333, "C12": 166, "C13": 95, "C14": 47, "C24": -47, "C33": 425, "C44": 115, "C56": 47, "C66": 83}, "band_gap_eV": {"HSE06": 5.46, "DD-r²SCAN": 6.22, "r²SCAN": 4.39}, "gap_under_pressure_meV_per_GPa": {"HSE06": -9.1, "DD-r²SCAN": -8.3, "r²SCAN": -5.9}, "dipole_to_add_per_unit_charge_for_the_conduction_band_in_HSE06_eV": [-3.9, -3.9, 2.6, 0.0, 0.0, 0.0]}, "states": [{"charge": 2, "net_spin_μB": 0, "structure_in_HSE06": {"point_group_within_0.1_Å": "1", "in_words": "A site of O, which in the perfect crystal has 6 neighbours at a mean 2.42 Å, is empty, with 2 Al at 1.95 to 2.03 Å, 1 La at 2.56 Å, 2 La at 2.75 Å and 1 La at 2.91 Å from its middle. A site of O, which in the perfect crystal has 6 neighbours at a mean 2.42 Å, is empty, with 2 Al at 1.96 to 2.04 Å, 1 La at 2.57 Å, 2 La at 2.74 to 2.76 Å and 1 La at 2.93 Å from its middle.", "nearest_atoms_Å": ["Al 1.41 -0.15 -0.01", "Al -1.45 1.44 -2.24", "Al -1.43 -1.76 2.25", "La 1.37 3.02 -1.10", "La -1.38 1.47 1.12", "La -1.37 -1.72 -1.13", "La 1.37 -0.11 3.34", "La 1.38 -0.15 -3.34", "La 1.36 -3.29 1.09"]}, "elastic_dipole_eV": {"HSE06": [-2.7, 0.9, 2.0, 0.7, 0.4, -0.6], "DD-r²SCAN": [-3.2, 0.6, 1.8, 0.6, 0.2, -0.5], "r²SCAN": [-3.4, 0.8, 2.0, 0.7, 0.3, -0.9]}, "relaxation_volume_Å3": {"HSE06": 0.0, "DD-r²SCAN": -0.2, "r²SCAN": -0.2}, "relaxation_volume_with_the_Fermi_level_at_the_conduction_band_Å3": {"HSE06": -2.9, "DD-r²SCAN": -2.9, "r²SCAN": -2.1}, "slopes_of_the_formation_energy": {"meV_per_%_of_biaxial_strain": {"(0 0 1)": {"HSE06": 27, "DD-r²SCAN": 34, "r²SCAN": 34}}, "meV_per_%_of_strain_under_uniaxial_stress": {"[1 0 0]": {"HSE06": 38, "DD-r²SCAN": 41, "r²SCAN": 45}, "[1 1 0]": {"HSE06": 0, "DD-r²SCAN": -1, "r²SCAN": 3}, "[0 1 0]": {"HSE06": -20, "DD-r²SCAN": -16, "r²SCAN": -24}}}}, {"charge": 1, "net_spin_μB": 1, "structure_in_HSE06": {"point_group_within_0.04_Å": "1", "in_words": "A site of O, which in the perfect crystal has 6 neighbours at a mean 2.42 Å, is empty, with 2 Al at 1.91 to 2.00 Å, 1 La at 2.51 Å, 2 La at 2.71 to 2.72 Å and 1 La at 2.89 Å from its middle. A site of O, which in the perfect crystal has 6 neighbours at a mean 2.42 Å, is empty, with 2 Al at 1.90 to 1.98 Å, 1 La at 2.52 Å, 2 La at 2.69 to 2.71 Å and 1 La at 2.87 Å from its middle. The largest moments, in μB, are 0.10 on Al and 0.10 on La.", "nearest_atoms_Å": ["Al -0.71 0.33 1.09", "Al 2.04 1.88 -1.14", "Al -0.72 -2.85 -1.14", "La 1.98 -1.23 0.01", "La -0.72 3.43 0.00", "La -0.72 0.34 -2.20", "La 1.99 1.87 2.20", "La -0.70 -2.81 2.21", "La -3.42 -1.23 -0.01"]}, "elastic_dipole_eV": {"HSE06": [-1.2, -1.5, -1.7, -0.6, 1.7, 0.4], "DD-r²SCAN": [-1.5, -1.4, -1.6, -0.6, 1.5, 0.5], "r²SCAN": [-1.5, -1.4, -1.6, -0.6, 1.5, 0.7]}, "relaxation_volume_Å3": {"HSE06": -1.2, "DD-r²SCAN": -1.1, "r²SCAN": -1.2}, "relaxation_volume_with_the_Fermi_level_at_the_conduction_band_Å3": {"HSE06": -2.6, "DD-r²SCAN": -2.5, "r²SCAN": -2.1}, "slopes_of_the_formation_energy": {"meV_per_%_of_biaxial_strain": {"(0 0 1)": {"HSE06": 20, "DD-r²SCAN": 22, "r²SCAN": 22}}, "meV_per_%_of_strain_under_uniaxial_stress": {"[1 0 0]": {"HSE06": -2, "DD-r²SCAN": 3, "r²SCAN": 1}, "[1 1 0]": {"HSE06": 12, "DD-r²SCAN": 7, "r²SCAN": 6}, "[0 1 0]": {"HSE06": 3, "DD-r²SCAN": 5, "r²SCAN": 8}}}}, {"charge": 0, "net_spin_μB": 0, "structure_in_HSE06": {"point_group_within_0.1_Å": "1", "in_words": "A site of O, which in the perfect crystal has 6 neighbours at a mean 2.42 Å, is empty, with 2 Al at 1.86 to 1.93 Å, 1 La at 2.46 Å, 2 La at 2.66 to 2.67 Å and 1 La at 2.85 Å from its middle. A site of O, which in the perfect crystal has 6 neighbours at a mean 2.42 Å, is empty, with 2 Al at 1.88 to 1.93 Å, 1 La at 2.48 Å, 2 La at 2.65 to 2.67 Å and 1 La at 2.83 Å from its middle.", "nearest_atoms_Å": ["Al -0.69 0.30 1.05", "Al -0.72 -2.80 -1.10", "Al 2.00 1.86 -1.11", "La 1.94 -1.21 0.01", "La -0.70 3.39 0.00", "La -0.70 0.32 -2.15", "La 1.97 1.85 2.17", "La -0.71 -2.78 2.17", "La -3.38 -1.22 -0.01"]}, "elastic_dipole_eV": {"HSE06": [-2.4, -3.6, -2.0, -1.1, 2.3, -1.6], "DD-r²SCAN": [-2.3, -3.9, -1.8, -1.1, 2.2, -1.6], "r²SCAN": [-2.4, -3.4, -2.1, -1.1, 2.2, -1.4]}, "relaxation_volume_Å3": {"HSE06": -2.1, "DD-r²SCAN": -2.1, "r²SCAN": -2.1}, "slopes_of_the_formation_energy": {"meV_per_%_of_biaxial_strain": {"(0 0 1)": {"HSE06": 50, "DD-r²SCAN": 54, "r²SCAN": 49}}, "meV_per_%_of_strain_under_uniaxial_stress": {"[1 0 0]": {"HSE06": -5, "DD-r²SCAN": -6, "r²SCAN": -4}, "[1 1 0]": {"HSE06": 53, "DD-r²SCAN": 55, "r²SCAN": 49}, "[0 1 0]": {"HSE06": -15, "DD-r²SCAN": -10, "r²SCAN": -12}}}}], "levels": [{"transition": "(+2/+1)", "notes": ["These charges' lowest forms are different centres, on unlike sites, along unlike axes or with their parts exchanged. So this level and its shifts hold only if the defect can move from one to the other."], "above_the_valence_band_eV": {"HSE06": 3.7, "DD-r²SCAN": 4.23, "r²SCAN": 2.94}, "growth_of_its_distance_from_the_valence_band_meV_per_GPa": {"HSE06": -7, "DD-r²SCAN": -6, "r²SCAN": -6}, "growth_of_its_distance_from_the_conduction_band_meV_per_GPa": {"HSE06": -2, "DD-r²SCAN": -3, "r²SCAN": 0}}, {"transition": "(+1/0)", "above_the_valence_band_eV": {"HSE06": 3.94, "DD-r²SCAN": 4.51, "r²SCAN": 3.2}, "growth_of_its_distance_from_the_valence_band_meV_per_GPa": {"HSE06": -6, "DD-r²SCAN": -6, "r²SCAN": -6}, "growth_of_its_distance_from_the_conduction_band_meV_per_GPa": {"HSE06": -3, "DD-r²SCAN": -3, "r²SCAN": 0}}], "agreement_of_the_methods": "Each of the defect's volumes and slopes has 3 methods. Of the 14 that aren't close to zero, they agree on every sign, and their range is a median 16% of the largest size. They agree on the order of the charges' volumes.", "series_in_HSE06": {"hydrostatic_pressure": {"volume_change_%": [-1.5, 0.0, 1.5], "pressure_GPa": [3.1, 0.0, -2.89], "band_gap_eV": [5.426, 5.456, 5.486], "charge_+2": {"change_in_formation_energy_meV": [null, 0, null], "the_same_at_the_conduction_band_meV": [null, 0, null], "mean_distance_from_an_empty_site_of_O_to_its_neighbours_Å": [null, 2.495, null]}, "charge_+1": {"change_in_formation_energy_meV": [-28, 0, 15], "the_same_at_the_conduction_band_meV": [-59, 0, 45], "mean_distance_from_an_empty_site_of_O_to_its_neighbours_Å": [2.433, 2.45, 2.466]}, "charge_0": {"change_in_formation_energy_meV": [-47, 0, 33], "mean_distance_from_an_empty_site_of_O_to_its_neighbours_Å": [2.391, 2.406, 2.421]}, "(+2/+1)_between_different_centres_above_the_valence_band_eV": [null, 3.695, null], "(+1/0)_above_the_valence_band_eV": [3.925, 3.943, 3.961]}, "biaxial_strain_on_(0 0 1)": {"strain_%": [-2.0, -1.0, 0.0, 1.0, 2.0], "stress_GPa": [-9.81, -4.72, 0.0, 4.4, 8.5], "volume_change_per_unit_strain": 1.55, "band_gap_eV": [5.244, 5.36, 5.456, 5.516, 5.526], "rise_of_the_valence_top_beyond_its_mean_slope_meV": [13, 3, 0, 23, 87], "charge_+2": {"change_in_formation_energy_meV": [null, null, 0, null, null], "the_same_at_the_conduction_band_meV": [null, null, 0, null, null], "mean_distance_from_an_empty_site_of_O_to_its_neighbours_Å": [null, null, 2.495, null, null]}, "charge_+1": {"change_in_formation_energy_meV": [null, null, 0, 29, 72], "the_same_at_the_conduction_band_meV": [null, null, 0, 89, 141], "mean_distance_from_an_empty_site_of_O_to_its_neighbours_Å": [null, null, 2.45, 2.468, 2.486]}, "charge_0": {"change_in_formation_energy_meV": [-93, null, 0, 34, 40], "mean_distance_from_an_empty_site_of_O_to_its_neighbours_Å": [2.375, null, 2.406, 2.423, 2.441]}, "(+2/+1)_between_different_centres_above_the_valence_band_eV": [null, null, 3.695, null, null], "(+1/0)_above_the_valence_band_eV": [null, null, 3.943, 3.948, 3.912]}, "uniaxial_stress_along_[1 0 0]_unless_another_is_named": {"strain_%": [-1.0, 0.0, 1.0], "stress_GPa": [-2.82, 0.0, 3.0], "volume_change_per_unit_strain": 0.34, "band_gap_eV": [4.99, 5.456, 5.163], "rise_of_the_valence_top_beyond_its_mean_slope_meV": [78, 0, 32], "charge_+2": {"change_in_formation_energy_meV": [null, 0, null], "the_same_at_the_conduction_band_meV": [null, 0, null], "mean_distance_from_an_empty_site_of_O_to_its_neighbours_Å": [null, 2.495, null]}, "charge_+1": {"direction": ["[1 1 0]", null, "[1 0 0]"], "change_in_formation_energy_meV": [63, 0, 36], "the_same_at_the_conduction_band_meV": [-403, 0, -257], "mean_distance_from_an_empty_site_of_O_to_its_neighbours_Å": [2.449, 2.45, 2.455]}, "charge_0": {"direction": ["[1 1 0]", null, "[0 1 0]"], "change_in_formation_energy_meV": [-46, 0, -5], "mean_distance_from_an_empty_site_of_O_to_its_neighbours_Å": [2.406, 2.406, 2.412]}, "(+2/+1)_between_different_centres_above_the_valence_band_eV": [null, 3.695, null], "(+1/0)_above_the_valence_band_eV": [3.833, 3.943, 3.902]}}, "run_times": ["HSE06 relaxation and search for lower states of the perfect supercell, in the DFT code (160 atoms): 37 s on one H200.", "HSE06 relaxation and search for lower states, in the DFT code, 3 runs (158 atoms): 38 to 89 s each on one H100.", "HSE06 relaxations and searches for lower states under strain of the perfect supercell, in the DFT code, 5 runs (160 atoms): 50 to 96 s each on one H200.", "HSE06 relaxations and searches for lower states under strain, in the DFT code, 3 runs (158 atoms): 197 to 823 s each on one H100.", "DD-r²SCAN relaxation and search for lower states of the perfect supercell, in the DFT code (160 atoms): 49 s on one H200.", "DD-r²SCAN relaxation and search for lower states, in the DFT code, 3 runs (158 atoms): 39 to 169 s each on one H100.", "r²SCAN relaxation and search for lower states of the perfect supercell, in the DFT code (160 atoms): 339 s on 8 vCPUs (AMD EPYC).", "r²SCAN relaxation and search for lower states, in the DFT code, 3 runs (158 atoms): 209 to 2,068 s each on 8 vCPUs (AMD EPYC)."]}